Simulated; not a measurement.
{"formula": "Bi6MgNb3O18", "space_group": "P1", "property": "Bader charges", "method": {"name": "r²SCAN, with Bader's analysis of the density", "program": "our DFT code", "known_error": "In our tests on over 100 crystals, our DFT code's and VASP's mean charges of an element differed by 0.01 e in the median, and by about 0.3 e at most, in perchlorates, where our DFT code's match a calculation with all the electrons."}, "notes": ["Sites are numbered by element in the order of the structure's list, and are given only where an element's atoms differ by 0.05 e or more.", "A Bader charge is not an oxidation state: in a salt it's usually smaller, and in an alloy it also counts how the atoms share the space.", "Our own script averages the atoms' charges, and gives any maximum of the density on a bond between two like atoms of a non-metal or metalloid to those atoms.", "The values leave out spin–orbit coupling.", "The remaining notes are on the crystal's structure and ground state.", "r²SCAN can choose the wrong magnetic order, or give one to a crystal that really has none."], "caution": "The crystal's structure or ground state is in some doubt; see the notes after the results.", "structure": {"cell": {"a": 5.419, "b": 5.507, "c": 13.266, "alpha": 90.53, "beta": 101.63, "gamma": 89.78}, "sites": [["Bi", "1a", 0, 0, 0], ["Bi", "1a", 0.0309, 0.5197, 0.196], ["Bi", "1a", 0.2471, 0.5107, 0.623], ["Bi", "1a", 0.4319, 0.4578, 0.9973], ["Bi", "1a", 0.5773, 0.9964, 0.1995], ["Bi", "1a", 0.7494, 0.0205, 0.6192], ["Mg", "1a", 0.332, 0.072, 0.7781], ["Nb", "1a", 0.1611, 0.0618, 0.434], ["Nb", "1a", 0.6564, 0.5651, 0.4313], ["Nb", "1a", 0.8243, 0.5766, 0.7821], ["O", "1a", 0.0106, 0.3143, 0.7251], ["O", "1a", 0.0915, 0.7856, 0.7218], ["O", "1a", 0.2338, 0.2763, 0.103], ["O", "1a", 0.2595, 0.7697, 0.1037], ["O", "1a", 0.3262, 0.0966, 0.9266], ["O", "1a", 0.3262, 0.1236, 0.6029], ["O", "1a", 0.3715, 0.3675, 0.4244], ["O", "1a", 0.4616, 0.8784, 0.4325], ["O", "1a", 0.5168, 0.4064, 0.7727], ["O", "1a", 0.6661, 0.8966, 0.7709], ["O", "1a", 0.6373, 0.6094, 0.6006], ["O", "1a", 0.6685, 0.5882, 0.2958], ["O", "1a", 0.7396, 0.2764, 0.1077], ["O", "1a", 0.7705, 0.7749, 0.1086], ["O", "1a", 0.9125, 0.3148, 0.479], ["O", "1a", 0.977, 0.8007, 0.4851], ["O", "1a", 0.968, 0.5688, 0.9189], ["O", "1a", 1.0097, 0.055, 0.2988]], "relaxed_in": "r²SCAN", "starting_structure": "a guess, made by putting other elements into another crystal's structure, and relaxing or resizing it with learned potentials"}, "values": {"mean_charges_e": {"Bi": 2.01, "Mg": 1.77, "Nb": 2.82, "O": -1.24}, "charges_of_unlike_sites_e": {"Bi1": 1.95, "Bi2": 1.97, "Bi3": 2.17, "Bi4": 1.95, "Bi5": 1.98, "Bi6": 2.01, "Nb1": 2.84, "Nb2": 2.84, "Nb3": 2.79, "O1": -1.28, "O2": -1.25, "O3": -1.23, "O4": -1.23, "O5": -1.36, "O6": -1.25, "O7": -1.21, "O8": -1.22, "O9": -1.27, "O10": -1.29, "O11": -1.23, "O12": -1.16, "O13": -1.23, "O14": -1.23, "O15": -1.25, "O16": -1.24, "O17": -1.19, "O18": -1.16}, "mean_basin_volumes_Å3": {"Bi": 18.3, "Mg": 4.8, "Nb": 9.4, "O": 13.6}}, "ground_state": {"method": "r²SCAN", "program": "our DFT code", "energy_above_hull_meV_per_atom": 24, "magnetic_order": "ferromagnetic", "kind_of_order_is_decided_in_this_method": false}, "notes_on_the_results": {"notes": ["The remaining notes are on the crystal's structure and ground state.", "The magnetic order is undecided, since the lowest states are too close to rank with confidence.", "In r²SCAN, a gap as narrow as this crystal's is often half the real one, or less."]}, "run_times": {"this_property": ["Our DFT code, r²SCAN single point with Bader charges (28 atoms, 120 k-points, spin-polarised): 2.7 min on 16 vCPUs (AMD EPYC)."]}}